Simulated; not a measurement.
{"title": "Ordered monolayers of R–OH (R = butyl) on bare rutile SnO₂(110)", "method": "Plane-wave PAW DFT in VASP 6.6.1, at 0 K with no vibrations. rev-vdW-DF2 relaxed the structures, and r²SCAN+rVV10, optB88-vdW and BEEF-vdW are single points on those. The three vdW-DFs use VASP's recommended PAW datasets at 500 eV, and r²SCAN+rVV10 harder ones at 600 eV. The single points have real-space projectors, a dipole correction and on a metal a finer mesh of k-points than the relaxations. Smearing is Gaussian, of 0.15 eV on a metal and otherwise 0.03, and energies are extrapolated to none. At each density, rigid molecules with extended chains were packed from random starts, the learned potential PET-MAD-S with D3 relaxed and varied the best of those, and DFT relaxed the lowest few. The free molecule is the lowest of up to four conformers, with its chain extended. A second search on the potential began from the lowest arrangements of the heads and their protons that it had found with ethyl tails.", "known_errors": "This kind of calculation missed our marks against measured monolayers, each of which was compared at its measured density, or else at the one with the lowest energy per molecule. For 33 layers the change of work function was off by 0.5 to 0.6 eV (69 to 87%, by the functional), mostly too negative, which is about as poor as guessing one value. Only 8 of those were measured from a clean face, and there rev-vdW-DF2 was off by 0.4 eV (56%). The tilts of 22 were off by 23° (109%), mostly too large. The thicknesses of 13 were off by 18%, and the densities of 18 by 19%, both mostly too small. The energies are unchecked. A second, harder search of 55 random layers found a packing over 0.1 eV lower for 3 of them, by up to 0.3 eV (16%). It moved their changes of work function, which depend strongly on the packing, by about 0.14 eV (12%) on average, and by up to 1.6 eV. Finer k-points moved 16 layers' energies by at most 0.02 eV (0.3% on average). The layer is a perfect crystal with at most three molecules in its cell, on a flat face. So small a cell can space the heads unevenly, which overstates a layer's crowding. A real layer has disordered chains, domains and pinholes, and may rebuild the face, as thiolates do on Cu, Ag and Au by binding adatoms. The search started from the stated form of the head, with acidic protons free to move, so another form may be lower. No barrier to forming the layer, or to its falling apart, was calculated. The energies leave out the entropy that a gas loses on binding, and any solvent, so they don't by themselves say which density forms. ", "face": {"name": "bare rutile SnO₂(110)", "made": "The slab was cut from the bulk crystal, with 4 trilayers, of which the lowest 2 are held. Its back is bare and relaxed. It keeps the lattice constants of r²SCAN+rVV10, and was relaxed again in each layer's own cell.", "caveat": "Binding on this face changes with the number of layers. On the bare slab, split water is bound about 0.1 eV (6%) more weakly than with five or six."}, "molecule": {"formula": "C₄H₁₀O", "smiles": "OCCCC", "R": "butyl"}, "equation": "R–OH → RO* + H*", "notation": "* marks what is on the face, and a negative energy is downhill from the clean face and the gas. The H* is on one of the face's anions. A tilt is from the face's normal, and the thickness runs from the clean face's highest atom to each molecule's highest, both other than H, and is averaged over the cell's molecules. The change of work function is that of the vacuum level over the face, against that under the slab. It leaves out band bending.", "layers": [{"molecules_per_nm²": 4.66, "area_per_molecule_Å²": 21.5, "molecules_in_the_cell": 2, "k_points": "3×3", "energy_of_the_equation_per_molecule_eV": {"rev-vdW-DF2": -1.69, "r²SCAN+rVV10": -1.91, "optB88-vdW": -1.88, "BEEF-vdW": -1.27}, "energy_per_area_in_rev-vdW-DF2_eV_per_nm²": -7.9, "change_of_work_function_eV": {"rev-vdW-DF2": -2.18, "r²SCAN+rVV10": -2.24, "optB88-vdW": -2.19, "BEEF-vdW": -2.14}, "tilt_of_each_tail_degrees": [14, 40], "thickness_Å": 5.0, "gauche_bonds_within_the_cell's_tails": 0, "each_molecule's_bonds_to_the_face_Å": ["O–Sn 2.15", "O–Sn 2.19"], "packings_relaxed_with_the_potential": 420, "DFT's_other_packings_above_it_eV_per_molecule": [0.09, 0.3], "notes_on_the_results": {"doubts": ["Protons moved as it relaxed. In each cell the molecules have given 1 to the face, where by the equation they give 2. The values are of the relaxed structure."]}}, {"molecules_per_nm²": 3.11, "area_per_molecule_Å²": 32.2, "molecules_in_the_cell": 2, "k_points": "2×3", "energy_of_the_equation_per_molecule_eV": {"rev-vdW-DF2": -1.97, "r²SCAN+rVV10": -2.18, "optB88-vdW": -2.16, "BEEF-vdW": -1.55}, "energy_per_area_in_rev-vdW-DF2_eV_per_nm²": -6.1, "change_of_work_function_eV": {"rev-vdW-DF2": -1.27, "r²SCAN+rVV10": -1.31, "optB88-vdW": -1.27, "BEEF-vdW": -1.21}, "tilt_of_each_tail_degrees": [62, 57], "thickness_Å": 3.5, "gauche_bonds_within_the_cell's_tails": 0, "each_molecule's_bonds_to_the_face_Å": ["O–Sn 2.08", "O–Sn 2.06"], "packings_relaxed_with_the_potential": 394, "DFT's_other_packings_above_it_eV_per_molecule": [0.02, 0.03]}, {"molecules_per_nm²": 2.33, "area_per_molecule_Å²": 42.9, "molecules_in_the_cell": 1, "k_points": "3×3", "energy_of_the_equation_per_molecule_eV": {"rev-vdW-DF2": -2.1, "r²SCAN+rVV10": -2.38, "optB88-vdW": -2.29, "BEEF-vdW": -1.63}, "energy_per_area_in_rev-vdW-DF2_eV_per_nm²": -4.9, "change_of_work_function_eV": {"rev-vdW-DF2": -1.25, "r²SCAN+rVV10": -1.31, "optB88-vdW": -1.25, "BEEF-vdW": -1.19}, "tilt_of_each_tail_degrees": [79], "thickness_Å": 2.6, "gauche_bonds_within_the_cell's_tails": 0, "each_molecule's_bonds_to_the_face_Å": ["O–Sn 2.04"], "packings_relaxed_with_the_potential": 170, "DFT's_other_packings_above_it_eV_per_molecule": [0.02, 0.09]}], "between_the_densities": {"molecules_per_nm²_with_the_lowest_energy_per_molecule": {"rev-vdW-DF2": 2.33, "r²SCAN+rVV10": 2.33, "optB88-vdW": 2.33, "BEEF-vdW": 2.33}, "one_density_is_within_0.05_eV_of_the_lowest_in_every_method": true, "energy_of_each_added_molecule_eV": {"from 2.33 to 3.11 per nm²": {"rev-vdW-DF2": -1.6, "r²SCAN+rVV10": -1.6, "optB88-vdW": -1.8, "BEEF-vdW": -1.3}, "from 3.11 to 4.66 per nm²": {"rev-vdW-DF2": -1.1, "r²SCAN+rVV10": -1.4, "optB88-vdW": -1.3, "BEEF-vdW": -0.7}}, "note": "An added molecule's energy is a small difference between two layers, which magnifies their errors several times."}, "structure_of_one_layer": {"molecules_per_nm²": 4.66, "cell_Å": [[5.242, 3.666, 0.0], [-3.845, 5.499, 0.0], [0.0, 0.0, 36.0]], "atoms_Å": ["O 0.70 4.58 1.00 held", "Sn 2.62 1.83 2.57 held", "Sn 2.01 5.50 2.16 held", "O 3.22 3.77 2.29 held", "O 0.80 7.23 2.29 held", "O 0.70 4.58 3.62 held", "O 2.62 1.83 4.56 held", "Sn 0.70 4.58 5.63 held", "Sn 1.31 0.92 5.90 held", "O 1.25 6.58 5.74 held", "O 2.76 4.42 5.75 held", "O 2.62 1.83 7.17 held", "O 0.67 4.60 7.77", "Sn 2.61 1.86 9.23", "Sn 2.00 5.51 9.08", "O 3.18 3.84 9.13", "O 0.83 7.20 9.22", "O 0.73 4.56 10.45", "O -1.28 7.45 11.25", "Sn 0.67 4.61 12.52", "Sn 1.33 0.98 12.63", "O 1.22 6.59 12.56", "O 2.73 4.50 12.77", "O 2.59 1.85 13.92", "O 3.32 6.41 1.00 held", "Sn 5.24 3.67 2.57 held", "Sn -0.61 3.67 2.16 held", "O 0.59 1.94 2.29 held", "O -1.82 5.39 2.29 held", "O 3.32 6.41 3.62 held", "O 5.24 3.67 4.56 held", "Sn 3.32 6.42 5.63 held", "Sn 3.93 2.75 5.90 held", "O -1.37 4.74 5.74 held", "O 0.14 2.59 5.75 held", "O 5.24 3.67 7.17 held", "O 3.30 6.44 7.77", "Sn 5.22 3.69 9.27", "Sn -0.63 3.68 9.11", "O 0.55 1.99 9.16", "O -1.81 5.36 9.23", "O 3.32 6.38 10.45", "O 1.31 9.26 11.36", "Sn 3.28 6.47 12.52", "Sn 3.86 2.77 12.67", "O -1.38 4.78 12.37", "O 0.09 2.63 12.64", "O 5.34 3.55 14.02", "O 3.32 6.88 14.63", "C 3.67 5.76 15.49", "C 3.61 6.11 16.97", "C 3.76 4.85 17.83", "C 3.73 5.15 19.32", "H 4.70 5.44 15.24", "H 3.01 4.91 15.27", "H 4.41 6.82 17.23", "H 2.65 6.61 17.20", "H 2.95 4.14 17.57", "H 4.70 4.34 17.56", "H 4.53 5.86 19.60", "H 3.87 4.24 19.92", "H 2.77 5.60 19.62", "O 0.20 4.57 14.66", "C 0.46 5.42 15.81", "C -0.79 5.90 16.53", "C -0.42 6.58 17.85", "C -1.66 7.04 18.61", "H 1.04 6.29 15.44", "H 1.10 4.84 16.50", "H -1.33 6.60 15.87", "H -1.46 5.04 16.74", "H 0.17 5.89 18.48", "H 0.23 7.45 17.64", "H -2.28 7.71 17.99", "H -1.40 7.59 19.53", "H -2.29 6.18 18.90", "H -0.72 4.06 14.73", "H 5.86 2.83 14.46"]}, "run_times": ["rev-vdW-DF2 relaxation of a molecule in VASP, with the learned potential PET-MAD-S choosing the steps, 2 runs (15 atoms): 256 to 331 s each on 32 vCPUs (AMD EPYC).", "single points of a molecule in VASP, in rev-vdW-DF2, optB88-vdW, BEEF-vdW (15 atoms): 272 s on 32 vCPUs (AMD EPYC).", "single points of a molecule in VASP, in r²SCAN+rVV10 (15 atoms): 201 s on 32 vCPUs (AMD EPYC).", "search over packings with the learned potential PET-MAD-S and D3, 12 runs (66 to 102 atoms): 331 to 1,077 s each on 32 vCPUs (AMD EPYC, Intel Xeon).", "rev-vdW-DF2 relaxation in VASP, with the learned potential PET-MAD-S choosing the steps, 12 runs (63 to 102 atoms): 342 to 1,899 s each on 32 vCPUs (AMD EPYC, Intel Xeon).", "rev-vdW-DF2 relaxation in VASP, with the learned potential PET-MAD-S choosing the steps, 4 runs (48 atoms): 499 to 1,098 s each on 16 vCPUs (AMD EPYC, Intel Xeon).", "single points in VASP, in rev-vdW-DF2, optB88-vdW, BEEF-vdW, 4 runs (63 to 102 atoms): 541 to 2,155 s each on 32 vCPUs (AMD EPYC, Intel Xeon).", "single points in VASP, in r²SCAN+rVV10, 6 runs (48 to 102 atoms): 950 to 3,206 s each on 32 vCPUs (AMD EPYC, Intel Xeon).", "single points in VASP, in rev-vdW-DF2, with spin, 3 runs (63 to 102 atoms): 516 to 787 s each on 32 vCPUs (AMD EPYC, Intel Xeon).", "single points in VASP, in rev-vdW-DF2, optB88-vdW, BEEF-vdW, 2 runs (48 atoms): 1,096 to 1,299 s each on 16 vCPUs (AMD EPYC, Intel Xeon).", "search over packings with the learned potential PET-MAD-S and D3, 6 runs (57 to 63 atoms): 299 to 416 s each on 16 vCPUs (AMD EPYC, Intel Xeon)."]}